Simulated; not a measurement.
{"material": "F-43m GaSb(110) on Fd-3m La₂Zr₂O₇(110)", "family": "junctions of semiconductors and insulators", "design": {"substrate": "La2Zr2O7", "film": "GaSb", "fit": 1}, "method": "One abrupt interface between two stoichiometric slabs in vacuum, at 0 K, with the film strained to the substrate. Indices are on the axes of each space group's standard setting. Each crystal was relaxed beforehand in r²SCAN+rVV10 in VASP. The learned potential PET-MAD ranked its faces and endings, and with D3 chose the arrangement, and but for magnetic metals and some other magnets set the film's thinning and inner displacements and each slab's far face, which DFT holds as they are. r²SCAN+rVV10 in our DFT code (PAW, 480 eV, dipole correction) relaxed up to 6 Å on each side of the interface, and the same atoms of each slab alone, for up to three pairs of endings. The values are those of the pair with the highest work of separation less the cost of its two cuts, which is the potential's less what the bare slabs gain in DFT. Band edges are those of the unstrained bulk crystals in HSE06, plus any spin–orbit shift from r²SCAN in VASP, lined up by the atoms' potentials in each slab's middle, and followed to the interface along any field there.", "check_against_measurements": {"summary": "The valence offsets were compared with published measurements on 103 pairs, whatever face was measured, and the conduction offsets on 40, many of them derived from measured gaps. They were 0.91 and 0.93 eV off (root mean square). Half of the valence offsets were within 0.38 eV, but 19 missed by over 1 eV, and the worst by 3.9 eV. Sorted afterwards, those with a face that is said to be made neutral by a partly filled plane, or with a warning of a field, did no better than predicting no change, and those with a gap of over 6 eV were about 1.2 eV off. The work and the dipole are unchecked. About a fifth of the library was added after this comparison: most of its magnets, ordered alloys and semimetals, every crystal of over 24 atoms, and those with Pr, Nd or a noble gas.", "properties": {"valence offset": {"bar": "missed, with a mean error in a change of 0.92 eV, against a bar of 0.35 and 1.76 for predicting no change", "least_change_taken_as_resolved": "0.95 eV"}, "conduction offset": {"bar": "missed, with a mean error in a change of 0.70 eV, against a bar of 0.35 and 1.42 for predicting no change", "least_change_taken_as_resolved": "0.95 eV"}}}, "known_limit": "Our DFT code often warns that a k-mesh, which is shifted off Γ, lacks the crystal's symmetry. For 107 bulk crystals with that warning, the HSE06 gaps were within 0.1 eV of VASP's. Its effect on the slabs is untested.", "warnings": ["Nothing tests how far the two crystals would react in time, or whether this interface could be grown. Other faces, endings or oxygen contents can give very different values."], "caution": "Some of these results are doubtful; see the notes after them.", "substrate": {"formula": "La2Zr2O7", "space_group": "Fd-3m", "lattice_lengths_A": [10.784, 10.784, 10.784], "face": "(110)", "cells_in_the_ending": 1, "outer_planes_before_relaxing": "O₂, LaZr at 0.3 Å, O₂ at 0.7 Å, La₂Zr₂O₆ at 2.2 Å (the cut goes through a plane of O₄, and leaves it partly filled, with O₂)", "on_the_relaxed_bare_face": "each element's outermost atom lies at a depth of 0.0 Å for O, 0.2 Å for La and 0.3 Å for Zr", "hse06_gap_eV": 5.55, "r2scan_rvv10_gap_without_spin_orbit_coupling_eV": 4.49, "spin_orbit_coupling_included": true, "bare_ionisation_energy_eV": 6.64, "bare_electron_affinity_eV": 1.1}, "film": {"formula": "GaSb", "space_group": "F-43m", "lattice_lengths_A": [6.11, 6.11, 6.11], "face": "(110)", "cells_in_the_ending": 1, "outer_planes_before_relaxing": "GaSb, GaSb at 2.2 Å", "on_the_relaxed_bare_face": "each element's outermost atom lies at a depth of 0.0 Å for Sb and 0.7 Å for Ga", "note": "The lattice lengths are the unstrained crystal's, and the bare levels the strained film's.", "hse06_gap_eV": 0.61, "r2scan_rvv10_gap_without_spin_orbit_coupling_eV": 0.49, "spin_orbit_coupling_included": true, "bare_ionisation_energy_eV": 4.62, "bare_electron_affinity_eV": 4.01}, "fit": "3 cells of GaSb(110) on 1 of La₂Zr₂O₇(110), with [1-1-2] along [1-10], in 82.2 Å² and 176 atoms; the film is strained by +1.9% and +1.9% in the plane and −0.9% along its normal", "values": {"valence_offset_eV": 3.34, "conduction_offset_eV": -1.6, "work_of_separation_J_per_m2": 0.51, "shortest_distance_across_A": 1.9, "interface_dipole_eV": 1.31, "alignment": "straddling (type I), with the lower conduction edge in GaSb and the higher valence edge in GaSb"}, "standard_errors": {}, "definitions": {"valence_offset_eV": "The film's valence edge less the substrate's.", "conduction_offset_eV": "The film's conduction edge less the substrate's.", "work_of_separation_J_per_m2": "The energy to part the interface into two relaxed slabs, with the film still strained.", "shortest_distance_across_A": "The shortest distance between an atom of the substrate and one of the film.", "interface_dipole_eV": "How far joining raises the film's levels against the substrate's, from where a common vacuum level puts them."}, "search": ["the learned potential PET-MAD, with D3's dispersion, relaxed 32 placings, and has a work of separation of 0.49 J/m² for this one", "La₂Zr₂O₇ ends, before relaxing and in one cell of its face, in O₂, LaZr at 0.3 Å, O₂ at 0.7 Å, La₂Zr₂O₆ at 2.2 Å (the cut goes through a plane of O₄, and leaves it partly filled, with O₂)", "GaSb ends, before relaxing and in one cell of its face, in GaSb, GaSb at 2.2 Å"], "other_endings": [], "bonding": "shortest distance across 1.90 Å (Ga–O, the film's atom first); contacts within 1.17 times their covalent radii and 0.7 Å of both atoms' shortest: Ga–O 2.4 per nm² at 1.90–1.98 Å, Sb–Zr 1.2 per nm² at 3.10 Å, Sb–La 2.4 per nm² at 3.40–3.58 Å", "structure": {"cell_A": [[7.625, 0.0, 0.0], [0.0, 10.784, 0.0], [0.0, 0.0, 56.0]], "symbols": "O O La Zr O O La La Zr Zr O O O O O O O O O O La La Zr Zr O O O O La La Zr Zr O O O O O O O O O O La La Zr Zr O O O O La La Zr Zr O O O O O O O O O O La La Zr Zr O O O O La La Zr Zr O O O O O O O O O O La La Zr Zr O O O O La La Zr Zr O O O O O O O O La Zr O O Ga Sb Ga Sb Ga Sb Ga Sb Ga Sb Ga Sb Ga Sb Ga Sb Ga Sb Ga Sb Ga Sb Ga Sb Ga Sb Ga Sb Ga Sb Ga Sb Ga Sb Ga Sb Ga Sb Ga Sb Ga Sb Ga Sb Ga Sb Ga Sb Ga Sb Ga Sb Ga Sb Ga Sb Ga Sb Ga Sb Ga Sb Ga Sb Ga Sb", "substrate_atoms": 110, "positions_from_the_learned_potential_A": [[5.93, 8.13, 6.62], [1.7, 8.14, 6.61], [3.81, 9.62, 6.84], [7.62, 9.26, 6.94], [1.49, 0.01, 7.17], [6.13, 0.01, 7.16], [1.93, 6.74, 8.62], [5.7, 6.74, 8.61], [1.81, 1.2, 8.78], [5.82, 1.2, 8.78], [3.81, 8.34, 8.65], [0.0, 5.55, 8.77], [0.0, 2.13, 8.71], [3.81, 0.68, 8.49], [0.0, 8.57, 8.77], [3.81, 5.23, 8.7], [1.6, 10.75, 10.3], [2.25, 2.71, 10.16], [5.37, 2.71, 10.15], [6.03, 10.75, 10.31], [7.62, 4.05, 10.46], [3.81, 9.31, 10.69], [7.62, 9.36, 10.68], [3.81, 4.12, 10.46], [6.03, 8.11, 10.94], [5.38, 5.39, 10.97], [2.24, 5.39, 10.97], [1.6, 8.11, 10.95], [5.72, 1.35, 12.5], [1.91, 1.35, 12.5], [5.72, 6.74, 12.5], [1.91, 6.74, 12.5], [0.0, 2.7, 12.5], [3.81, 0.0, 12.5], [3.81, 7.63, 12.5], [0.0, 5.85, 12.5], [3.81, 3.16, 12.5], [0.0, 10.32, 12.5], [5.39, 5.39, 14.08], [6.05, 8.09, 14.08], [1.58, 8.09, 14.08], [2.23, 5.39, 14.08], [3.81, 9.44, 14.41], [0.0, 4.04, 14.41], [3.81, 4.04, 14.41], [0.0, 9.44, 14.41], [2.23, 2.7, 14.74], [1.58, 0.0, 14.74], [6.05, 0.0, 14.74], [5.39, 2.7, 14.74], [1.91, 6.74, 16.32], [5.72, 6.74, 16.32], [1.91, 1.35, 16.32], [5.72, 1.35, 16.32], [3.81, 8.09, 16.32], [0.0, 5.39, 16.32], [0.0, 2.23, 16.32], [3.81, 0.46, 16.32], [0.0, 8.55, 16.32], [3.81, 4.93, 16.32], [1.58, 0.0, 17.9], [2.23, 2.7, 17.9], [5.39, 2.7, 17.9], [6.05, 0.0, 17.9], [0.0, 4.04, 18.22], [3.81, 9.44, 18.22], [0.0, 9.44, 18.22], [3.81, 4.04, 18.22], [6.05, 8.09, 18.55], [5.39, 5.39, 18.55], [2.23, 5.39, 18.55], [1.58, 8.09, 18.55], [5.72, 1.35, 20.13], [1.91, 1.35, 20.13], [5.72, 6.74, 20.13], [1.91, 6.74, 20.13], [0.0, 2.7, 20.13], [3.81, 0.0, 20.13], [3.81, 7.63, 20.13], [0.0, 5.85, 20.13], [3.81, 3.16, 20.13], [0.0, 10.32, 20.13], [5.35, 5.42, 21.68], [6.04, 8.21, 21.57], [1.6, 8.11, 21.69], [2.22, 5.4, 21.69], [3.82, 9.25, 21.94], [7.62, 4.1, 22.12], [3.8, 4.13, 22.15], [0.03, 9.38, 22.0], [2.24, 2.71, 22.37], [1.7, 0.0, 22.21], [6.08, 10.78, 22.56], [5.41, 2.75, 22.52], [1.86, 6.67, 24.01], [5.6, 6.65, 24.24], [1.88, 1.22, 23.78], [5.86, 1.38, 23.93], [3.71, 8.28, 24.01], [7.54, 5.5, 23.87], [0.09, 2.16, 24.01], [3.86, 0.98, 24.38], [7.56, 8.44, 23.83], [3.75, 5.14, 23.94], [1.53, 10.4, 24.93], [6.16, 0.27, 25.81], [3.89, 9.77, 25.83], [7.56, 9.26, 25.66], [5.76, 8.42, 25.84], [1.0, 7.6, 26.17], [4.18, 4.41, 48.63], [3.95, 6.94, 49.39], [5.07, 7.71, 47.09], [7.59, 6.8, 46.99], [1.28, 7.73, 44.87], [3.81, 6.83, 44.89], [5.09, 7.73, 42.73], [5.07, 10.41, 42.73], [1.28, 7.73, 40.59], [3.8, 6.82, 40.59], [5.09, 7.73, 38.45], [5.07, 10.41, 38.45], [1.28, 7.73, 36.31], [3.8, 6.82, 36.31], [5.09, 7.73, 34.17], [5.07, 10.41, 34.17], [1.28, 7.69, 32.03], [3.83, 6.86, 32.0], [5.09, 7.72, 29.79], [5.13, 10.44, 29.73], [1.46, 7.7, 28.0], [3.87, 6.71, 27.67], [6.72, 0.81, 48.63], [6.49, 3.34, 49.39], [7.61, 4.12, 47.09], [2.51, 3.21, 46.99], [3.83, 4.14, 44.87], [6.36, 3.23, 44.89], [0.0, 4.14, 42.73], [7.61, 6.82, 42.73], [3.82, 4.14, 40.59], [6.34, 3.22, 40.59], [0.0, 4.14, 38.45], [7.61, 6.82, 38.45], [3.82, 4.14, 36.31], [6.34, 3.22, 36.31], [0.0, 4.14, 34.17], [7.61, 6.82, 34.17], [3.82, 4.17, 32.05], [6.33, 3.21, 32.01], [7.55, 4.1, 29.79], [7.58, 6.77, 29.93], [4.15, 4.21, 28.31], [6.49, 3.49, 27.41], [1.64, 8.0, 48.63], [1.41, 10.53, 49.39], [2.53, 0.52, 47.09], [5.05, 10.4, 46.99], [6.37, 0.55, 44.87], [1.27, 10.42, 44.89], [2.55, 0.54, 42.73], [2.53, 3.22, 42.73], [6.36, 0.54, 40.59], [1.26, 10.41, 40.59], [2.55, 0.54, 38.45], [2.53, 3.22, 38.45], [6.36, 0.54, 36.31], [1.26, 10.41, 36.31], [2.55, 0.54, 34.17], [2.53, 3.22, 34.17], [6.34, 0.52, 31.97], [1.23, 10.37, 32.12], [2.65, 0.53, 30.14], [2.46, 3.17, 29.99], [6.59, 0.87, 27.66], [1.38, 10.45, 28.07]], "relaxed_positions_A": [[5.93, 8.13, 6.62], [1.7, 8.14, 6.61], [3.81, 9.62, 6.84], [7.62, 9.26, 6.94], [1.49, 0.01, 7.17], [6.13, 0.01, 7.16], [1.93, 6.74, 8.62], [5.7, 6.74, 8.61], [1.81, 1.2, 8.78], [5.82, 1.2, 8.78], [3.81, 8.34, 8.65], [0.0, 5.55, 8.77], [0.0, 2.13, 8.71], [3.81, 0.68, 8.49], [0.0, 8.57, 8.77], [3.81, 5.23, 8.7], [1.6, 10.75, 10.3], [2.25, 2.71, 10.16], [5.37, 2.71, 10.15], [6.03, 10.75, 10.31], [7.62, 4.05, 10.46], [3.81, 9.31, 10.69], [7.62, 9.36, 10.68], [3.81, 4.12, 10.46], [6.03, 8.11, 10.94], [5.38, 5.39, 10.97], [2.24, 5.39, 10.97], [1.6, 8.11, 10.95], [5.72, 1.35, 12.5], [1.91, 1.35, 12.5], [5.72, 6.74, 12.5], [1.91, 6.74, 12.5], [0.0, 2.7, 12.5], [3.81, 0.0, 12.5], [3.81, 7.63, 12.5], [0.0, 5.85, 12.5], [3.81, 3.16, 12.5], [0.0, 10.32, 12.5], [5.39, 5.39, 14.08], [6.05, 8.09, 14.08], [1.58, 8.09, 14.08], [2.23, 5.39, 14.08], [3.81, 9.44, 14.41], [0.0, 4.04, 14.41], [3.81, 4.04, 14.41], [0.0, 9.44, 14.41], [2.23, 2.7, 14.74], [1.58, 0.0, 14.74], [6.05, 0.0, 14.74], [5.39, 2.7, 14.74], [1.91, 6.74, 16.32], [5.72, 6.74, 16.32], [1.91, 1.35, 16.32], [5.72, 1.35, 16.32], [3.81, 8.09, 16.32], [0.0, 5.39, 16.32], [0.0, 2.23, 16.32], [3.81, 0.46, 16.32], [0.0, 8.55, 16.32], [3.81, 4.93, 16.32], [1.58, 0.0, 17.9], [2.23, 2.7, 17.9], [5.39, 2.7, 17.9], [6.05, 0.0, 17.9], [0.0, 4.04, 18.22], [3.81, 9.44, 18.22], [0.0, 9.44, 18.22], [3.81, 4.04, 18.22], [6.05, 8.09, 18.55], [5.39, 5.39, 18.55], [2.23, 5.39, 18.55], [1.58, 8.09, 18.55], [5.72, 1.35, 20.13], [1.91, 1.35, 20.13], [5.72, 6.74, 20.13], [1.91, 6.74, 20.13], [0.0, 2.7, 20.13], [3.81, 0.0, 20.13], [3.81, 7.63, 20.13], [0.0, 5.85, 20.13], [3.81, 3.16, 20.13], [0.0, 10.32, 20.13], [5.35, 5.41, 21.68], [6.04, 8.18, 21.61], [1.59, 8.1, 21.69], [2.22, 5.4, 21.69], [3.81, 9.26, 21.95], [7.62, 4.1, 22.12], [3.79, 4.12, 22.15], [0.02, 9.38, 22.0], [2.23, 2.71, 22.37], [1.69, 0.0, 22.22], [6.06, 10.77, 22.55], [5.42, 2.73, 22.5], [1.86, 6.67, 24.02], [5.61, 6.67, 24.16], [1.88, 1.23, 23.79], [5.85, 1.38, 23.93], [3.69, 8.28, 24.01], [7.55, 5.51, 23.86], [0.09, 2.15, 24.02], [3.86, 0.96, 24.39], [7.58, 8.45, 23.84], [3.76, 5.13, 23.94], [1.53, 10.41, 24.94], [6.18, 0.25, 25.83], [3.88, 9.75, 25.84], [7.56, 9.25, 25.66], [5.77, 8.39, 25.83], [1.05, 7.64, 26.19], [4.2, 4.4, 48.65], [3.97, 6.93, 49.4], [5.09, 7.7, 47.11], [7.61, 6.79, 47.01], [1.3, 7.73, 44.88], [3.83, 6.82, 44.9], [5.11, 7.72, 42.75], [5.09, 10.4, 42.75], [1.29, 7.72, 40.61], [3.82, 6.81, 40.61], [5.11, 7.72, 38.47], [5.09, 10.4, 38.47], [1.29, 7.72, 36.33], [3.82, 6.81, 36.33], [5.11, 7.72, 34.19], [5.09, 10.4, 34.19], [1.29, 7.68, 32.05], [3.84, 6.86, 32.02], [5.1, 7.73, 29.83], [5.15, 10.44, 29.73], [1.5, 7.74, 28.03], [3.9, 6.7, 27.7], [6.74, 0.8, 48.65], [6.51, 3.33, 49.4], [7.63, 4.11, 47.11], [2.53, 3.2, 47.01], [3.85, 4.13, 44.88], [6.38, 3.22, 44.9], [0.02, 4.13, 42.75], [7.63, 6.81, 42.75], [3.84, 4.13, 40.61], [6.36, 3.22, 40.61], [0.02, 4.13, 38.47], [7.63, 6.81, 38.47], [3.84, 4.13, 36.33], [6.36, 3.22, 36.33], [0.02, 4.13, 34.19], [7.63, 6.81, 34.19], [3.84, 4.18, 32.07], [6.35, 3.2, 32.03], [7.55, 4.12, 29.84], [7.59, 6.78, 29.93], [4.14, 4.19, 28.34], [6.5, 3.47, 27.45], [1.66, 7.99, 48.65], [1.43, 10.52, 49.4], [2.55, 0.52, 47.11], [5.07, 10.39, 47.01], [6.39, 0.54, 44.88], [1.29, 10.41, 44.9], [2.57, 0.53, 42.75], [2.55, 3.22, 42.75], [6.38, 0.53, 40.61], [1.28, 10.4, 40.61], [2.57, 0.53, 38.47], [2.55, 3.22, 38.47], [6.38, 0.53, 36.33], [1.28, 10.4, 36.33], [2.57, 0.53, 34.19], [2.55, 3.22, 34.19], [6.36, 0.51, 31.99], [1.25, 10.35, 32.16], [2.66, 0.52, 30.19], [2.45, 3.16, 30.02], [6.61, 0.84, 27.67], [1.43, 10.49, 28.08]], "largest_force_eV_per_A": 0.079}, "notes_on_the_results": {"warnings": ["La₂Zr₂O₇'s bare levels, and so the dipole, are those of its partly filled plane, and may be far from a real surface's. So may the line-up, where the crystals hardly bond."]}, "run_times": ["structure search with the learned potential PET-MAD and D3 (176 atoms): 652 s on 16 vCPUs (AMD EPYC).", "r²SCAN+rVV10 potentials and edges of a bulk crystal in our DFT code, 2 runs (2 to 22 atoms): 4 to 9 s each on 16 vCPUs (AMD EPYC).", "HSE06 band edges of a bulk crystal in our DFT code (22 atoms): 13 s on 60 vCPUs (AMD EPYC).", "HSE06 band edges of a bulk crystal in our DFT code (2 atoms): 8 s on 16 vCPUs (AMD EPYC).", "r²SCAN+rVV10 relaxation of a slab in our DFT code, 3 runs (66 to 176 atoms): 73 to 673 s each on 16 vCPUs (AMD EPYC).", "r²SCAN+rVV10 single point of a slab in our DFT code, 3 runs (66 to 176 atoms): 94 to 369 s each on 16 vCPUs (AMD EPYC, Intel Xeon)."]}